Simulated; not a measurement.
{"subject": "Diffusion of Nb in place of Ni, with one Ni vacancy, along the Σ5 (310)[001] symmetric tilt boundary of NiAl (CsCl type)", "series": ["Vacancies, alone or with a guest, diffusing along the Σ5 (310)[001] symmetric tilt boundary of NiAl (CsCl type), in which the moving element changes", "Diffusion of Nb in place of Ni, with one Ni vacancy, along grain boundaries of NiAl (CsCl type), in which the boundary changes"], "method": "Plane-wave PAW r²SCAN, at a cutoff of 480 eV, with no spin–orbit coupling, zero-point energy, tunnelling or entropy. The periodic cell has 168 sites and one defect, 8.6 Å from its images. Its size is fixed, as are the atoms at its second boundary, 13.1 Å away. The perfect crystal's cell has 128 sites, and meshes that are about as dense. A learned potential proposed the defect's forms and the hops between them, some of several atoms at once, within about 4.5 Å of the boundary. An optimiser of ours then relaxed on r²SCAN's forces the forms that might be lowest, and the forms and saddles of the lowest routes, aiming at 0.03 eV/Å, on 5 k-points and with a Gaussian smearing of 0.25 eV. Those runs had no spin. It passed by those of the host's hops that the potential, corrected by the case's DFT results, put about 0.3 eV or more under their route's top. Hops in which atoms pass from site to site in a ring round the cell, or that take an antisite about half its width from the rest of the defect, were left out. Each relaxed hop was traced from end to end, in steps that move no atom by more than about 1 Å, so a short one may have no points but its ends and its top. No frequencies were calculated. Each energy is a single point on 28 k-points, with a search for lower electronic states, extrapolated from a smearing of 0.15 eV. There the program solves a few k-points and interpolates to the rest, and the search's trials take a coarser mesh. The other methods are such single points on r²SCAN's deciding structures, on 28 k-points, scaled to their own volume of NiAl: PBEsol (360 eV, lengths × 0.9993) and RPBE (360 eV, lengths × 1.0186). Lengths, charges and moments are r²SCAN's. A route is a chain of hops that carries Nb on without end, at least partly along the named direction, and its migration barrier is its highest point over that defect's lowest form. A guest and its vacancy or extra atom travel together, within about half the cell's width, so routes on which they part are left out. Of the host's atoms only Ni was sent from site to site, so forms and routes with antisites weren't sought, though any that turned up count. They could raise or lower the barrier. Each migration barrier counts from the lowest state in its own cell, so where the boundary binds the mover it can have a higher one than the crystal and still carry more.", "known_errors": "In random cases without a gap, a second search, twice as hard and on another potential, changed the easiest direction's value by 0.03 eV on average (2% of the mean value), and by over 0.1 eV in 4 of 32, and the other direction's by 0.02 eV on average (1% of the mean value), and by over 0.1 eV in 3 of 32. In tests, mostly of metals' grain boundaries, a new search in a cell of about twice the area changed the easiest direction's value by 0.15 eV on average (8% of the mean value), and by over 0.1 eV in 7 of 12, and the other direction's by 0.13 eV on average (6% of the mean value), and by over 0.1 eV in 3 of 11. One ordered boundary or interface at 0 K isn't a real one, which is more disordered and has many routes. ", "lab_check": "Too few measurements could be compared to pass or fail our migration barriers in conducting compounds. The mean error of r²SCAN was 1.56 eV for 3 loosely measured activation energies of guests in films of TiN (205% of their size, with all of ours too high). Such measurements disagree widely, and a film may have open gaps between its grains.", "clean_boundary": {"method": "r²SCAN", "crystal": "CsCl type", "sigma": 5, "disorientation_deg": 36.87, "energy_J_m2": 1.22, "excess_volume_A": 0.39, "work_of_separation_J_m2": 3.52, "roomiest_hole_radius_A": 2.18, "roomiest_hole_radius_in_the_bulk_A": 1.6, "repeat_in_coincidence_cells": 1, "found_by": "A search of 664 trials on interatomic potentials, ranked by the learned PET-MAD, varied the grains' slide, the boundary's number of atoms and its repeat, at the crystal's composition. r²SCAN relaxed the lowest candidates, and this is the lowest of those that ended soundly, or the simplest that ties with it."}, "doubts": ["At the boundary a lone Ni vacancy's lowest route passes through antisites in r²SCAN. Those weren't sought systematically beside the guest, so the guest's barrier may be too high, and its values don't compare with that vacancy's."], "in_the_perfect_crystal": [{"defect": "Nb in place of Ni, with one Ni vacancy", "searched": {"PET-MAD": {"starts": 20, "forms": 4, "paths": 9}, "r²SCAN": {"forms": 2, "paths": 2}}, "forms": [{"form": "A", "Nb": {"neighbours_A": {"Al": [2.6, 2.6, 2.6, 2.61, 2.61, 2.61, 2.62, 2.62], "Ni": [2.87, 2.87, 2.87, 2.88, 2.9, 2.91]}, "next_atom_beyond_those_A": 4.04, "Voronoi_volume_A3": 13.2, "from_the_nearest_Ni_site_A": 0.03, "Bader_charge_e": -1.07}, "emptiest_Ni_site_before_it_was_emptied": {"neighbours_A": {"Al": [2.48, 2.48, 2.48, 2.48, 2.48, 2.48, 2.48, 2.48], "Ni": [2.86, 2.86, 2.86, 2.86, 2.86, 2.86]}, "next_atom_beyond_those_A": 4.05, "Voronoi_volume_A3": 11.7}, "nearest_atom_to_that_site_now_A": 2.35, "Nb_to_that_A": 4.02, "over_the_lowest_form_eV": {"r²SCAN": 0.0}}, {"form": "B", "Nb": {"neighbours_A": {"Al": [2.59, 2.59, 2.59, 2.59, 2.6, 2.6, 2.61, 2.61], "Ni": [2.83, 2.87, 2.87, 2.87, 2.88]}, "next_atom_beyond_those_A": 4.04, "Voronoi_volume_A3": 13.3, "from_the_nearest_Ni_site_A": 0.07, "Bader_charge_e": -1.52}, "emptiest_Ni_site_before_it_was_emptied": {"neighbours_A": {"Al": [2.48, 2.48, 2.48, 2.48, 2.48, 2.48, 2.48, 2.48], "Ni": [2.86, 2.86, 2.86, 2.86, 2.86, 2.86]}, "next_atom_beyond_those_A": 4.05, "Voronoi_volume_A3": 11.7}, "nearest_atom_to_that_site_now_A": 2.44, "Nb_to_that_A": 2.93, "over_the_lowest_form_eV": {"r²SCAN": 0.5}}], "main_hops": [{"hop": 1, "between_forms": ["B", "B"], "atoms_that_move_A": [["Nb", 2.99]], "Nb_at_the_top": {"neighbours_A": {"Al": [2.47, 2.47, 2.47, 2.47]}, "next_atom_beyond_those_A": 3.17, "Voronoi_volume_A3": 16.9, "moment_muB": 0.26}, "top_over_its_two_ends_eV": {"r²SCAN": [1.01, 1.01]}, "top_over_the_lowest_form_eV": {"r²SCAN": 1.51}}, {"hop": 2, "between_forms": ["A", "B"], "atoms_that_move_A": [["Ni", 2.98]], "Ni_at_the_top": {"neighbours_A": {"Al": [2.2, 2.24, 2.3, 2.34]}, "next_atom_beyond_those_A": 2.89, "Voronoi_volume_A3": 15.5}, "top_over_its_two_ends_eV": {"r²SCAN": [2.75, 2.25]}, "top_over_the_lowest_form_eV": {"r²SCAN": 2.75}}], "lowest_route_in_any_direction": {"hops_in_a_repeat": 5, "repeat_A": 2.86, "highest_hop": 2, "migration_barrier_eV": {"r²SCAN": 2.75, "PBEsol": 2.62, "RPBE": 2.35}}}], "at_the_boundary": [{"defect": "Nb in place of Ni, with one Ni vacancy", "searched": {"PET-MAD": {"starts": 91, "forms": 96, "paths": 145}, "r²SCAN": {"forms": 12, "paths": 7}}, "forms": [{"form": "A", "Nb": {"height_A": 0.12, "neighbours_A": {"Ni": [2.67, 3.08, 3.09, 3.15, 3.17], "Al": [2.72, 2.72, 2.8, 2.81, 2.89, 2.9, 3.18, 3.18]}, "next_atom_beyond_those_A": 3.39, "Voronoi_volume_A3": 17.4, "from_the_nearest_Ni_site_A": 1.09}, "emptiest_Ni_site_before_it_was_emptied": {"height_A": 1.18, "neighbours_A": {"Ni": [2.36, 2.74, 2.75, 2.86, 2.86], "Al": [2.41, 2.41, 2.44, 2.44, 2.59, 2.59]}, "next_atom_beyond_those_A": 3.1, "Voronoi_volume_A3": 12.6}, "nearest_atom_to_that_site_now_A": 1.32, "Nb_to_that_A": 1.32, "over_the_lowest_form_eV": {"r²SCAN": 0.0}}, {"form": "B", "Nb": {"height_A": 0.72, "neighbours_A": {"Ni": [2.29, 2.66, 2.67, 3.07], "Al": [2.62, 2.69, 2.78, 2.8, 2.83, 2.89]}, "next_atom_beyond_those_A": 3.11, "Voronoi_volume_A3": 15.3, "from_the_nearest_Ni_site_A": 0.6}, "emptiest_Ni_site_before_it_was_emptied": {"height_A": 1.18, "neighbours_A": {"Ni": [2.36, 2.74, 2.75, 2.86, 2.86], "Al": [2.41, 2.41, 2.44, 2.44, 2.59, 2.59]}, "next_atom_beyond_those_A": 3.1, "Voronoi_volume_A3": 12.6}, "nearest_atom_to_that_site_now_A": 2.25, "Nb_to_that_A": 3.1, "over_the_lowest_form_eV": {"r²SCAN": 1.42}}, {"form": "C", "Nb": {"height_A": 1.41, "neighbours_A": {"Al": [2.55, 2.55, 2.62, 2.63, 2.78, 2.78, 2.88, 2.88], "Ni": [2.78, 2.96, 2.96]}, "next_atom_beyond_those_A": 3.23, "Voronoi_volume_A3": 15.1, "from_the_nearest_Ni_site_A": 0.64}, "emptiest_Ni_site_before_it_was_emptied": {"height_A": 2.97, "neighbours_A": {"Al": [2.41, 2.41, 2.44, 2.44, 2.5, 2.5, 2.53, 2.53], "Ni": [2.76, 2.86, 2.86, 2.87, 2.96, 3.06]}, "next_atom_beyond_those_A": 3.98, "Voronoi_volume_A3": 11.7}, "nearest_atom_to_that_site_now_A": 2.27, "Nb_to_that_A": 3.02, "over_the_lowest_form_eV": {"r²SCAN": 1.73}}, {"form": "D", "Nb": {"height_A": 2.78, "neighbours_A": {"Ni": [2.44, 2.96, 2.96, 2.99], "Al": [2.6, 2.6, 2.69, 2.69, 2.73, 2.73, 2.93, 2.94]}, "next_atom_beyond_those_A": 3.2, "Voronoi_volume_A3": 14.6, "from_the_nearest_Ni_site_A": 0.75}, "emptiest_Ni_site_before_it_was_emptied": {"height_A": 2.01, "neighbours_A": {"Al": [2.45, 2.45, 2.46, 2.46, 2.52, 2.52, 2.6, 2.6], "Ni": [2.75, 2.85, 2.86, 2.86, 2.96]}, "next_atom_beyond_those_A": 3.97, "Voronoi_volume_A3": 12.3}, "nearest_atom_to_that_site_now_A": 2.25, "Nb_to_that_A": 3.61, "host_atoms_well_off_their_sites": 2, "over_the_lowest_form_eV": {"r²SCAN": 2.09}}], "main_hops": [{"hop": 1, "between_forms": ["B", "B"], "atoms_that_move_A": [["Nb", 3.22]], "Nb_at_the_top": {"height_A": 0.83, "neighbours_A": {"Ni": [2.47, 2.47], "Al": [2.49, 2.54, 2.58]}, "next_atom_beyond_those_A": 3.12, "Voronoi_volume_A3": 16.9}, "top_over_its_two_ends_eV": {"r²SCAN": [0.8, 0.8]}, "top_over_the_lowest_form_eV": {"r²SCAN": 2.22}}, {"hop": 2, "between_forms": ["C", "D"], "atoms_that_move_A": [["Nb", 3.58], ["Al", 0.89], ["Al", 0.89]], "Nb_at_the_top": {"height_A": 2.46, "neighbours_A": {"Al": [2.46, 2.46, 2.47, 2.47]}, "next_atom_beyond_those_A": 3.18, "Voronoi_volume_A3": 17.6}, "top_over_its_two_ends_eV": {"r²SCAN": [2.99, 2.63]}, "top_over_the_lowest_form_eV": {"r²SCAN": 4.71}}], "lowest_route_along_[001]": {"hops_in_a_repeat": 5, "repeat_A": {"[001]": 2.86, "[1-30]": 0.0}, "highest_hop": 1, "migration_barrier_eV": {"r²SCAN": 2.22, "PBEsol": 2.17, "RPBE": 1.94}}, "lowest_route_along_[1-30]": {"hops_in_a_repeat": 19, "repeat_A": {"[001]": 0.0, "[1-30]": 9.06}, "highest_hop": 2, "migration_barrier_eV": {"r²SCAN": 4.71, "PBEsol": 4.64, "RPBE": 4.21}}}], "result": {"in the perfect crystal": {"migration_barrier_eV": {"r²SCAN": 2.75, "PBEsol": 2.62, "RPBE": 2.35}}, "along [001]": {"migration_barrier_eV": {"r²SCAN": 2.22, "PBEsol": 2.17, "RPBE": 1.94}}, "along [1-30]": {"migration_barrier_eV": {"r²SCAN": 4.71, "PBEsol": 4.64, "RPBE": 4.21}}, "segregation_energy_eV_negative_if_bound": {"r²SCAN": -2.37, "PBEsol": -2.2, "RPBE": -1.89}, "easiest_top_over_the_lowest_state_in_the_perfect_crystal_eV": {"r²SCAN": -0.15, "PBEsol": -0.03, "RPBE": 0.04}, "easiest_direction_less_the_perfect_crystal_eV": {"r²SCAN": -0.53, "PBEsol": -0.44, "RPBE": -0.42}, "agreement": "The methods agree on the sign. In r²SCAN, PBEsol and RPBE the migration barrier is lower along the boundary. They span 0.11 eV, or 21% of the largest.", "with_the_segregation_energy_counted": {"about": "That difference plus the segregation energy is the change in the activation energy of the flux that this defect carries, while it's dilute and in equilibrium with the perfect crystal. A strongly bound one soon fills its sites, and then gains less. Another defect may carry more.", "easiest_direction_less_the_perfect_crystal_eV": {"r²SCAN": -2.9, "PBEsol": -2.65, "RPBE": -2.31}, "agreement": "The methods agree on the sign. In r²SCAN, PBEsol and RPBE that flux has a lower activation energy along the boundary. They span 0.59 eV, or 20% of the largest."}, "log10_rates": {"about": "The common logarithm of (kT/h) exp(−E/kT), per second, with that migration barrier as E. The prefactor is assumed, and entropies and correlation are left out, so it may be off by a few powers of ten. It's for a defect that is already there.", "at_100_C": {"easiest direction": {"r²SCAN": -17.1, "PBEsol": -16.4, "RPBE": -13.3, "spread": 3.8}, "perfect crystal": {"r²SCAN": -24.3, "PBEsol": -22.5, "RPBE": -18.8, "spread": 5.5}}, "at_400_C": {"easiest direction": {"r²SCAN": -3.5, "PBEsol": -3.1, "RPBE": -1.4, "spread": 2.1}, "perfect crystal": {"r²SCAN": -7.4, "PBEsol": -6.5, "RPBE": -4.4, "spread": 3.0}}}}, "structures": {"of": "Nb in place of Ni, with one Ni vacancy, at the boundary, relaxed in r²SCAN", "cell_A": [[8.5913, 0.0, 0.0], [0.0, 9.056, 0.0], [0.0, 0.0, 26.1439]], "boundary_at_z_A": 13.07, "symbols": "Al Al Al Al Al Al Al Al Al Al Al Al Al Al Al Ni Ni Ni Ni Ni Ni Ni Ni Ni Al Al Al Al Al Al Al Al Al Al Al Al Al Al Al Al Al Al Al Al Al Al Al Al Al Al Al Al Al Al Al Al Al Al Al Al Al Al Al Al Al Al Al Al Al Al Al Al Al Al Al Al Al Al Al Al Al Al Al Al Al Al Al Al Al Al Al Al Al Ni Ni Ni Ni Ni Ni Ni Ni Ni Ni Ni Ni Ni Ni Ni Ni Ni Ni Ni Ni Ni Ni Ni Ni Ni Ni Ni Ni Ni Ni Ni Ni Ni Ni Ni Ni Ni Ni Ni Ni Ni Ni Ni Ni Ni Ni Ni Ni Ni Ni Ni Ni Ni Ni Ni Ni Ni Ni Ni Ni Ni Ni Ni Ni Ni Ni Ni Ni Ni Ni Ni Ni Ni Nb", "lowest_form_A": [[1.43, 5.4, 0.0], [1.43, 2.71, 1.27], [1.43, 0.0, 1.85], [1.43, 0.0, 24.29], [1.43, 2.71, 24.87], [4.3, 5.4, 0.0], [4.3, 2.71, 1.27], [4.3, 0.0, 1.85], [4.3, 0.0, 24.29], [4.3, 2.71, 24.87], [7.16, 5.4, 0.0], [7.16, 2.71, 1.27], [7.16, 0.0, 1.85], [7.16, 0.0, 24.29], [7.16, 2.71, 24.87], [0.0, 1.01, 0.0], [0.0, 7.2, 1.18], [0.0, 7.2, 24.96], [2.86, 1.01, 0.0], [2.86, 7.2, 1.18], [2.86, 7.2, 24.96], [5.73, 1.01, 0.0], [5.73, 7.2, 1.18], [5.73, 7.2, 24.96], [1.43, 6.34, 2.92], [1.43, 3.62, 3.86], [1.44, 0.89, 4.73], [1.44, 7.26, 5.59], [1.43, 4.51, 6.56], [1.43, 1.78, 7.49], [1.43, 8.16, 8.32], [1.42, 5.42, 9.23], [1.39, 2.66, 10.29], [1.44, 9.04, 11.18], [1.46, 6.36, 11.8], [1.56, 3.84, 13.08], [1.44, 6.38, 14.35], [1.41, 9.08, 14.93], [1.39, 2.69, 15.86], [1.42, 5.44, 16.91], [1.44, 8.18, 17.82], [1.44, 1.8, 18.66], [1.43, 4.52, 19.58], [1.44, 7.27, 20.55], [1.44, 0.9, 21.41], [1.43, 3.62, 22.28], [1.43, 6.34, 23.22], [4.3, 6.34, 2.92], [4.3, 3.62, 3.86], [4.3, 0.89, 4.74], [4.3, 7.26, 5.6], [4.3, 4.51, 6.57], [4.3, 1.79, 7.49], [4.3, 8.17, 8.32], [4.3, 5.43, 9.21], [4.3, 2.71, 10.17], [4.3, 9.05, 11.18], [4.3, 6.37, 11.8], [4.3, 3.68, 13.08], [4.3, 6.39, 14.35], [4.3, 9.07, 14.95], [4.3, 2.72, 15.97], [4.3, 5.46, 16.93], [4.3, 8.18, 17.81], [4.3, 1.8, 18.64], [4.3, 4.53, 19.58], [4.3, 7.27, 20.55], [4.3, 0.9, 21.4], [4.3, 3.62, 22.29], [4.3, 6.34, 23.22], [7.16, 6.34, 2.92], [7.16, 3.62, 3.86], [7.16, 0.89, 4.73], [7.16, 7.26, 5.59], [7.17, 4.51, 6.56], [7.17, 1.78, 7.49], [7.17, 8.16, 8.32], [7.17, 5.42, 9.23], [7.21, 2.66, 10.3], [7.16, 9.04, 11.18], [7.14, 6.36, 11.8], [7.04, 3.83, 13.08], [7.16, 6.38, 14.35], [7.19, 9.08, 14.93], [7.21, 2.69, 15.86], [7.17, 5.44, 16.91], [7.16, 8.18, 17.82], [7.16, 1.8, 18.66], [7.17, 4.52, 19.58], [7.16, 7.27, 20.55], [7.15, 0.9, 21.41], [7.16, 3.62, 22.28], [7.16, 6.34, 23.22], [0.0, 4.57, 2.01], [0.0, 1.77, 2.96], [0.0, 8.17, 3.74], [0.0, 5.43, 4.74], [0.0, 2.68, 5.68], [0.0, -0.01, 6.5], [0.0, 6.35, 7.39], [0.0, 3.56, 8.42], [0.0, 0.88, 9.33], [0.0, 7.27, 10.09], [0.0, 4.46, 11.12], [0.0, 7.99, 13.04], [0.0, 4.49, 15.05], [0.0, 7.31, 16.07], [0.0, 0.89, 16.85], [0.0, 3.57, 17.72], [0.0, 6.36, 18.75], [0.0, 0.01, 19.64], [0.0, 2.7, 20.46], [0.0, 5.44, 21.4], [0.0, 8.18, 22.39], [0.0, 1.77, 23.18], [0.0, 4.57, 24.13], [2.86, 4.57, 2.01], [2.87, 1.77, 2.97], [2.87, 8.17, 3.74], [2.86, 5.43, 4.74], [2.86, 2.69, 5.69], [2.86, -0.0, 6.53], [2.86, 6.35, 7.4], [2.84, 3.58, 8.39], [2.85, 0.89, 9.33], [2.87, 7.29, 10.09], [2.88, 4.5, 11.04], [2.9, 1.84, 11.91], [2.85, 8.12, 13.08], [2.88, 1.86, 14.23], [2.87, 4.52, 15.11], [2.86, 7.32, 16.04], [2.84, 0.91, 16.8], [2.85, 3.61, 17.75], [2.86, 6.36, 18.74], [2.87, 0.01, 19.61], [2.87, 2.71, 20.45], [2.86, 5.44, 21.4], [2.87, 8.18, 22.41], [2.87, 1.77, 23.18], [2.86, 4.57, 24.13], [5.73, 4.57, 2.01], [5.73, 1.77, 2.97], [5.73, 8.17, 3.74], [5.73, 5.43, 4.74], [5.73, 2.69, 5.69], [5.73, -0.0, 6.53], [5.74, 6.35, 7.4], [5.76, 3.58, 8.39], [5.75, 0.89, 9.33], [5.73, 7.29, 10.09], [5.72, 4.5, 11.04], [5.7, 1.83, 11.91], [5.75, 8.11, 13.08], [5.71, 1.86, 14.23], [5.73, 4.52, 15.11], [5.74, 7.32, 16.04], [5.76, 0.91, 16.8], [5.75, 3.61, 17.75], [5.73, 6.36, 18.74], [5.73, 0.01, 19.61], [5.73, 2.71, 20.45], [5.73, 5.44, 21.4], [5.72, 8.18, 22.41], [5.73, 1.77, 23.18], [5.73, 4.57, 24.13], [0.01, 1.61, 12.96]], "top_of_the_easiest_route_A": [[1.43, 5.4, 0.0], [1.43, 2.71, 1.27], [1.43, 0.0, 1.85], [1.43, 0.0, 24.29], [1.43, 2.71, 24.87], [4.3, 5.4, 0.0], [4.3, 2.71, 1.27], [4.3, 0.0, 1.85], [4.3, 0.0, 24.29], [4.3, 2.71, 24.87], [7.16, 5.4, 0.0], [7.16, 2.71, 1.27], [7.16, 0.0, 1.85], [7.16, 0.0, 24.29], [7.16, 2.71, 24.87], [0.0, 1.01, 0.0], [0.0, 7.2, 1.18], [0.0, 7.2, 24.96], [2.86, 1.01, 0.0], [2.86, 7.2, 1.18], [2.86, 7.2, 24.96], [5.73, 1.01, 0.0], [5.73, 7.2, 1.18], [5.73, 7.2, 24.96], [1.43, 6.32, 2.91], [1.43, 3.59, 3.85], [1.43, 0.86, 4.72], [1.43, 7.21, 5.58], [1.43, 4.47, 6.51], [1.43, 1.72, 7.41], [1.44, 8.06, 8.27], [1.44, 5.35, 9.15], [1.44, 2.75, 9.87], [1.44, 8.66, 10.95], [1.44, 6.26, 11.8], [1.44, 4.04, 13.31], [1.44, 6.45, 14.38], [1.44, 9.14, 14.89], [1.44, 2.77, 15.99], [1.44, 5.52, 16.95], [1.44, 8.23, 17.81], [1.44, 1.84, 18.66], [1.43, 4.57, 19.61], [1.43, 7.31, 20.56], [1.43, 0.92, 21.4], [1.43, 3.64, 22.29], [1.43, 6.36, 23.23], [4.3, 6.32, 2.9], [4.3, 3.59, 3.84], [4.3, 0.85, 4.72], [4.3, 7.22, 5.57], [4.33, 4.47, 6.51], [4.3, 1.7, 7.48], [4.31, 8.11, 8.33], [4.34, 5.31, 9.22], [4.22, 2.6, 10.24], [4.23, 8.99, 11.2], [4.3, 6.26, 11.79], [4.28, 3.66, 13.08], [4.29, 6.41, 14.34], [4.31, 9.12, 14.86], [4.32, 2.79, 16.03], [4.31, 5.52, 16.95], [4.31, 8.22, 17.82], [4.3, 1.83, 18.66], [4.29, 4.58, 19.62], [4.3, 7.3, 20.57], [4.3, 0.92, 21.41], [4.3, 3.64, 22.3], [4.3, 6.36, 23.23], [7.16, 6.32, 2.9], [7.16, 3.59, 3.84], [7.16, 0.85, 4.72], [7.16, 7.22, 5.57], [7.12, 4.47, 6.51], [7.16, 1.7, 7.48], [7.15, 8.11, 8.33], [7.12, 5.31, 9.22], [7.24, 2.6, 10.24], [7.23, 8.99, 11.2], [7.16, 6.26, 11.79], [7.18, 3.66, 13.08], [7.18, 6.41, 14.34], [7.16, 9.12, 14.86], [7.14, 2.79, 16.03], [7.15, 5.52, 16.95], [7.15, 8.22, 17.82], [7.16, 1.83, 18.66], [7.17, 4.58, 19.62], [7.16, 7.3, 20.57], [7.16, 0.92, 21.41], [7.16, 3.64, 22.3], [7.16, 6.36, 23.23], [0.0, 4.56, 2.0], [-0.0, 1.75, 2.96], [0.0, 8.15, 3.73], [-0.0, 5.4, 4.72], [-0.02, 2.65, 5.65], [-0.01, -0.07, 6.51], [-0.03, 6.27, 7.37], [-0.08, 3.56, 8.26], [0.05, 0.81, 9.33], [-0.05, 7.08, 10.02], [0.07, 4.39, 11.07], [0.05, 8.07, 13.04], [-0.04, 1.95, 14.22], [-0.04, 4.57, 15.18], [-0.01, 7.38, 16.04], [-0.01, 0.93, 16.8], [-0.0, 3.67, 17.8], [0.0, 6.42, 18.76], [0.0, 0.04, 19.61], [0.0, 2.74, 20.46], [0.0, 5.47, 21.42], [0.0, 8.2, 22.41], [0.0, 1.78, 23.18], [0.0, 4.58, 24.14], [2.86, 4.56, 2.0], [2.86, 1.75, 2.96], [2.86, 8.15, 3.73], [2.87, 5.4, 4.72], [2.89, 2.65, 5.65], [2.87, -0.07, 6.51], [2.9, 6.27, 7.37], [2.95, 3.57, 8.26], [2.82, 0.81, 9.33], [2.92, 7.08, 10.02], [2.8, 4.39, 11.07], [2.82, 8.07, 13.04], [2.91, 1.95, 14.22], [2.91, 4.57, 15.18], [2.88, 7.38, 16.04], [2.88, 0.93, 16.81], [2.87, 3.67, 17.8], [2.87, 6.42, 18.76], [2.87, 0.04, 19.61], [2.86, 2.74, 20.46], [2.86, 5.47, 21.42], [2.86, 8.2, 22.41], [2.86, 1.78, 23.18], [2.86, 4.58, 24.14], [5.73, 4.56, 2.0], [5.73, 1.74, 2.96], [5.73, 8.15, 3.72], [5.73, 5.41, 4.7], [5.73, 2.62, 5.67], [5.73, -0.06, 6.5], [5.73, 6.32, 7.37], [5.73, 3.49, 8.39], [5.73, 0.84, 9.4], [5.73, 7.21, 10.1], [5.73, 4.32, 11.1], [5.73, 1.75, 11.94], [5.73, 8.05, 13.0], [5.73, 1.97, 14.28], [5.73, 4.58, 15.1], [5.73, 7.37, 16.01], [5.73, 0.92, 16.79], [5.73, 3.68, 17.83], [5.73, 6.41, 18.78], [5.73, 0.04, 19.61], [5.73, 2.73, 20.47], [5.73, 5.47, 21.43], [5.73, 8.2, 22.41], [5.73, 1.78, 23.18], [5.73, 4.58, 24.14], [1.44, 1.74, 12.24]]}, "run_times": ["search for forms and paths on the learned potential PET-MAD (167 atoms): 1,558 s on 16 vCPUs (Intel Xeon).", "force constants on the learned potential PET-MAD, from which DFT's optimiser starts, 7 runs (167 atoms): 50 to 205 s each on 8 vCPUs (AMD EPYC, Intel Xeon).", "r²SCAN relaxations of forms, paths and saddles in the DFT code, 7 runs (167 atoms): 14 to 129 s each on one H100.", "search for forms and paths on the learned potential PET-MAD, 9 runs (127 to 167 atoms): 2 to 395 s each on 8 vCPUs (AMD EPYC, Intel Xeon).", "r²SCAN single point, with a search for lower electronic states, in the DFT code, 10 runs (127 to 167 atoms): 44 to 61 s each on one H100.", "PBEsol stresses of the perfect crystal, for its lattice, in the DFT code (2 atoms): 5 s on 16 vCPUs (AMD EPYC).", "PBEsol single point, with a search for lower electronic states, in the DFT code, 5 runs (127 to 167 atoms): 19 to 25 s each on one H100.", "RPBE stresses of the perfect crystal, for its lattice, in the DFT code (2 atoms): 7 s on 16 vCPUs (AMD EPYC).", "RPBE single point, with a search for lower electronic states, in the DFT code, 6 runs (127 to 167 atoms): 18 to 25 s each on one H100.", "r²SCAN single point, with a search for lower electronic states, in the DFT code, 2 runs (128 to 168 atoms): 32 to 44 s each on one H200.", "PBEsol single point, with a search for lower electronic states, in the DFT code, 2 runs (128 to 168 atoms): 24 to 25 s each on one H200.", "RPBE single point, with a search for lower electronic states, in the DFT code (168 atoms): 22 s on one H200.", "r²SCAN relaxations of forms, paths and saddles in the DFT code, 4 runs (127 atoms): 305 to 1,101 s each on 8 vCPUs (AMD EPYC 9755)."]}